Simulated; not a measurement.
{"property": "how strain changes a point defect's energies", "host": "monoclinic HfO2", "formula": "HfO2", "defect": "Ca on a site of Hf paired with an interstitial Li", "symbol": "Ca_Hf–Li_i", "method": "Plane-wave PAW DFT, in a supercell of 144 sites with one k-point away from Γ, Gaussian smearing of 0.01 eV and no symmetry, at 0 K and without vibrations, dispersion or spin–orbit coupling. Each charge starts from its own lowest site, structure and spin, which a search of many sites, rebonded shapes and random moves had found in r²SCAN and HSE06, without strain and with an older build. HSE06 relaxed the atoms to 0.005 eV/Å without strain, and to 0.01 at each strain of the series. DD-r²SCAN and r²SCAN each moved the atoms again, without strain. Each method has its own lattice and elastic constants, and its cutoff's middle is 510 eV in HSE06, 570 eV in DD-r²SCAN and 570 eV in r²SCAN. DD-r²SCAN is a dielectric-dependent global hybrid on r²SCAN, whose 22.0% of exact exchange is the inverse of r²SCAN's optical permittivity. Each relaxed cell was searched for lower electronic states. A strained one starts from the unstrained structure and magnetic order, so another form may come lower under strain. Dipoles come from the stress less the perfect supercell's, averaged over the defect's own symmetry. Charged formation energies have Kumagai and Oba's correction, with r²SCAN's static permittivity and its slope in the strain. Their dipoles take the band edge's own slope, in place of the program's estimated offset.", "known_error": "Against measurements, and as a share of their mean size, HSE06 missed the volumes of 12 dopants in Si, Ge, GaAs and diamond by 20% on average, the pressure shifts of 16 levels in Si, Ge, GaAs and InP by 19%, and the traceless dipoles of 6 defects in Si and diamond by 26%, with every clear sign right. Most of those levels' shifts are largely the band's own. No other host was checked, and so no oxide or nitride.", "definitions": "Strain and stress are positive in tension. The conventional cell's a lies along x and its b in the plane of x and y, and tensors are listed as xx, yy, zz, yz, xz and xy. The elastic dipole is minus the formation energy's slope in the strain, with the atoms' chemical potentials fixed. The relaxation volume is that energy's slope in the pressure, where 1 Å³ is 6.24 meV/GPa. It's the crystal's change of volume at a fixed number of sites. An atom's listed neighbours are only its nearest, and may leave out bonds that are over about a tenth longer. A charged defect's values depend on where its electrons go, and have the Fermi level tied to the valence band's top unless they name the conduction band. Where a strain splits either edge, dipoles and slopes take its mean, while the series takes the highest valence state and the lowest conduction one. Under biaxial strain the crystal is a film on the named plane with a free face, and under uniaxial stress a bar along the named direction with free sides, both by linear elasticity. The values hold only for the printed form and its copies under the host's symmetry. Any form on an unlike site or along an unlike bond wasn't strained, though it can lie close in energy and have slopes of the other sign.", "notes": ["By the search it can also take the charge +1, at which it wasn't strained.", "At a biaxial strain of +2% in HSE06, the charge -1 may have changed its form, as an atom moved 0.31 Å."], "host_crystal": {"space_group": "P2_1/c", "a_b_c_Å": {"HSE06": [5.127, 5.174, 5.302], "DD-r²SCAN": [5.102, 5.164, 5.274], "r²SCAN": [5.113, 5.182, 5.295]}, "β_in_HSE06_degrees": 99.6, "volume_per_atom_Å3": {"HSE06": 11.56, "DD-r²SCAN": 11.42, "r²SCAN": 11.53}, "bulk_modulus_GPa": {"HSE06": 209, "DD-r²SCAN": 202, "r²SCAN": 195}, "elastic_constants_in_HSE06_GPa": {"C11": 358, "C12": 180, "C13": 107, "C15": 45, "C22": 421, "C23": 174, "C25": -9, "C33": 305, "C35": 2, "C44": 97, "C46": -11, "C55": 101, "C66": 141}, "band_gap_eV": {"HSE06": 5.72, "DD-r²SCAN": 6.59, "r²SCAN": 4.59}, "gap_under_pressure_meV_per_GPa": {"HSE06": 0.4, "DD-r²SCAN": 7.8, "r²SCAN": 5.4}, "dipole_to_add_per_unit_charge_for_the_conduction_band_in_HSE06_eV": [0.9, 1.7, -2.1, 0.0, -2.7, 0.0]}, "states": [{"charge": -1, "net_spin_μB": 0, "structure_in_HSE06": {"point_group_within_0.1_Å": "1", "in_words": "One Li lies between the sites, with 4 O at 1.87 to 2.01 Å, 1 Ca at 2.33 Å and 1 Hf at 2.62 Å. One Ca has 7 O at 2.22 to 2.42 Å and 1 Li at 2.33 Å, and lies 0.24 Å from a site of Hf, which in the perfect crystal has 7 neighbours at a mean 2.15 Å.", "nearest_atoms_Å": ["Ca -0.77 -0.20 0.87", "Li 0.76 0.18 -0.85", "O 1.56 1.69 -1.62", "O 1.02 -0.77 -2.57", "O 1.24 0.87 0.94", "O 0.64 -1.68 -0.11", "O -2.35 -1.43 1.83", "O 0.17 -0.91 2.76", "O -1.83 1.45 1.98", "O -1.25 1.31 -0.80", "O -1.82 -1.32 -1.00", "Hf 2.86 0.25 -2.42"]}, "Bader_charges_and_volumes_in_HSE06": "Li +0.88 e and 2.7 Å³; Ca +1.55 e and 10.0 Å³; the perfect host's Hf +2.77 e and 9.8 Å³; the perfect host's O -1.39 e and 12.5 Å³", "elastic_dipole_eV": {"HSE06": [14.7, 10.0, 7.8, -1.0, -4.5, 1.7], "DD-r²SCAN": [15.2, 10.2, 9.3, -1.0, -4.8, 1.8], "r²SCAN": [14.6, 9.9, 8.8, -1.0, -4.4, 1.8]}, "relaxation_volume_Å3": {"HSE06": 9.0, "DD-r²SCAN": 10.3, "r²SCAN": 10.1}, "relaxation_volume_with_the_Fermi_level_at_the_conduction_band_Å3": {"HSE06": 8.9, "DD-r²SCAN": 9.1, "r²SCAN": 9.3}, "slopes_of_the_formation_energy": {"meV_per_%_of_biaxial_strain": {"(0 0 1)": {"HSE06": -191, "DD-r²SCAN": -180, "r²SCAN": -174}}, "meV_per_%_of_strain_under_uniaxial_stress": {"[1 0 0]": {"HSE06": -120, "DD-r²SCAN": -129, "r²SCAN": -122}}}}], "agreement_of_the_methods": "Each of the defect's volumes and slopes has 3 methods. Of the 4 that aren't close to zero, they agree on every sign, and their range is a median 8% of the largest size.", "series_in_HSE06": {"hydrostatic_pressure": {"volume_change_%": [-1.5, 0.0, 1.5], "pressure_GPa": [3.05, 0.0, -3.16], "band_gap_eV": [5.732, 5.718, 5.723], "charge_-1": {"change_in_formation_energy_meV": [184, 0, -171], "mean_distance_from_Li_to_its_4_nearest_O_Å": [1.967, 1.961, 1.962], "mean_distance_from_Ca_to_its_7_nearest_O_Å": [2.268, 2.281, 2.296]}}, "biaxial_strain_on_(0 0 1)": {"strain_%": [-2.0, -1.0, 0.0, 1.0, 2.0], "stress_GPa": [-8.91, -4.41, 0.0, 4.24, 8.28], "volume_change_per_unit_strain": 1.08, "band_gap_eV": [5.882, 5.782, 5.718, 5.67, 5.63], "rise_of_the_valence_top_beyond_its_mean_slope_meV": [-37, -8, 0, -7, -28], "charge_-1": {"change_in_formation_energy_meV": [424, 200, 0, -186, -366], "mean_distance_from_Li_to_its_4_nearest_O_Å": [1.976, 1.969, 1.961, 1.951, 1.935], "mean_distance_from_Ca_to_its_7_nearest_O_Å": [2.261, 2.271, 2.281, 2.293, 2.307]}}, "uniaxial_stress_along_[1 0 0]": {"strain_%": [-1.0, 0.0, 1.0], "stress_GPa": [-2.48, 0.0, 2.59], "volume_change_per_unit_strain": 0.49, "band_gap_eV": [5.737, 5.718, 5.7], "charge_-1": {"change_in_formation_energy_meV": [118, 0, -123], "mean_distance_from_Li_to_its_4_nearest_O_Å": [1.981, 1.961, 1.944], "mean_distance_from_Ca_to_its_7_nearest_O_Å": [2.278, 2.281, 2.286]}}}, "run_times": ["HSE06 relaxation and search for lower states of the perfect supercell, in the DFT code (144 atoms): 42 s on one H200.", "HSE06 relaxation and search for lower states, in the DFT code (145 atoms): 42 s on one H100.", "HSE06 relaxations and searches for lower states under strain of the perfect supercell, in the DFT code, 2 runs (144 atoms): 76 to 92 s each on one H200.", "HSE06 relaxations and searches for lower states under strain of the perfect supercell, in the DFT code (144 atoms): 138 s on one H100.", "HSE06 relaxations and searches for lower states under strain, in the DFT code (145 atoms): 275 s on one H100.", "DD-r²SCAN relaxation and search for lower states of the perfect supercell, in the DFT code (144 atoms): 56 s on one H200.", "DD-r²SCAN relaxation and search for lower states, in the DFT code (145 atoms): 62 s on one H100.", "r²SCAN relaxation and search for lower states of the perfect supercell, in the DFT code (144 atoms): 178 s on 16 vCPUs (AMD EPYC).", "r²SCAN relaxation and search for lower states, in the DFT code (145 atoms): 220 s on 16 vCPUs (Intel Xeon 6975P-C)."]}